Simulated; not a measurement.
{"material": "C2/m CoGe(001) on P6₃mc CdS(10-10)", "family": "metals on semiconductors and insulators", "design": {"substrate": "CdS", "film": "CoGe", "fit": 1}, "method": "One abrupt interface between two stoichiometric slabs in vacuum, at 0 K, with the film strained to the substrate. Indices are on the axes of each space group's standard setting. Each crystal was relaxed beforehand in r²SCAN+rVV10 in VASP. The learned potential PET-MAD ranked its faces and endings, and with D3 chose the arrangement, and but for magnetic metals and some other magnets set the film's thinning and inner displacements and each slab's far face, which DFT holds as they are. r²SCAN+rVV10 in our DFT code (PAW, 480 eV, dipole correction) relaxed up to 6 Å on each side of the interface, and the same atoms of each slab alone, for up to three pairs of endings. The values are those of the pair with the highest work of separation less the cost of its two cuts, which is the potential's less what the bare slabs gain in DFT. Band edges are those of the unstrained bulk crystals in HSE06, plus any spin–orbit shift from r²SCAN in VASP, lined up by the atoms' potentials in each slab's middle, and followed to the interface along any field there.", "check_against_measurements": {"summary": "The barriers were compared with published measurements on 249 pairs, whatever face was measured and with a pair's two barriers related by its measured gap, and were 0.45 eV off for electrons and 0.53 for holes (root mean square), with the largest misses on wide gaps. Their differences between two substrates under one metal beat predicting none, though for electrons only narrowly without the gaps of over 5 eV, but those between two metals on one substrate didn't: they were 0.44 eV off against 0.38, though 70% of those measured at 0.2 eV or more had the right sign. The works were compared with those of 62 pairs, mostly from liquid drops on ceramics or glass and then raised by 28% (the median by which the solid metals' calculated surface energies exceed their liquids' measured surface tensions), and were 0.76 J/m² too high on average, most of all on nitrides, SiC and diamond, and their differences were worse than predicting none (1.04 against 0.54 J/m²). The dipole is unchecked. Where two metals' barriers were calculated to differ by 0.65 eV or more, the measured difference was typically a third of that, so a ranking of metals is the calculation's, and may not hold in real contacts. The 25 electron barriers that were calculated at 0.6 eV or less, with 1.5 eV or more for holes, were 0.5 eV too low on average. About a fifth of the library was added after this comparison: most of its magnets, ordered alloys and semimetals, every crystal of over 24 atoms, and those with Pr, Nd or a noble gas. Eleven electron barriers with those metals, seven of them Cr's, were then 0.77 eV off, or 0.43 without Cr on BN, which was 2.2 eV too low. Three more were stopped unfinished.", "properties": {"electron barrier": {"bar": "missed, with an error in a change of substrate of 0.63 eV, against a bar of 0.40 and 1.31 for predicting no change", "least_change_taken_as_resolved": "0.65 eV"}, "hole barrier": {"bar": "missed, with an error in a change of substrate of 0.80 eV, against a bar of 0.40 and 1.71 for predicting no change", "least_change_taken_as_resolved": "0.8 eV"}}, "failed": {"a barrier's change between two metals on one substrate": "an error of 0.44 eV, against a bar of 0.40 and 0.38 for predicting no change", "work of separation": "an error in a change of 1.04 J/m², against a bar of 0.45 and 0.54 for predicting no change"}}, "known_limit": "Against measurements of liquid metals on crystals with a gap, this method's works of separation did worse than predicting no change. They are those of ideal, clean faces, and can be many times the measured ones, above all on diamond, SiC and nitrides.", "warnings": ["Nothing tests how far the two crystals would react in time, or whether this interface could be grown. Other faces, endings or oxygen contents can give very different values."], "caution": "Some of these results are doubtful; see the notes after them.", "substrate": {"formula": "CdS", "space_group": "P6_3mc", "lattice_lengths_A": [4.149, 4.149, 6.761], "face": "(10-10)", "cells_in_the_ending": 1, "outer_planes_before_relaxing": "CdS, CdS at 1.2 Å", "on_the_relaxed_bare_face": "each element's outermost atom lies at a depth of 0.0 Å for S and 0.8 Å for Cd", "hse06_gap_eV": 2.19, "r2scan_rvv10_gap_without_spin_orbit_coupling_eV": 1.59, "spin_orbit_coupling_included": true, "bare_ionisation_energy_eV": 6.74, "bare_electron_affinity_eV": 4.54}, "film": {"formula": "CoGe", "space_group": "C2/m", "lattice_lengths_A": [11.555, 3.704, 4.861], "face": "(001)", "cells_in_the_ending": 1, "outer_planes_before_relaxing": "Co, Ge at 0.9 Å, CoGe at 1.5 Å, Co at 2.4 Å", "on_the_relaxed_bare_face": "each element's outermost atom lies at a depth of 0.0 Å for Co and 0.5 Å for Ge", "note": "The lattice lengths are the unstrained crystal's, and the bare levels the strained film's.", "bare_work_function_eV": 4.38}, "fit": "4 cells of CoGe(001) on 3 of CdS(10-10), with [1-30] along [1-21-3], in 84.2 Å² and 168 atoms; the film is strained by +3.0% and −4.6% in the plane and +1.1% along its normal", "values": {"electron_barrier_eV": 0.46, "hole_barrier_eV": 1.73, "work_of_separation_J_per_m2": 1.65, "shortest_distance_across_A": 2.13, "interface_dipole_eV": -0.63}, "standard_errors": {}, "definitions": {"electron_barrier_eV": "The substrate's conduction edge less the Fermi level.", "hole_barrier_eV": "The Fermi level less the substrate's valence edge.", "work_of_separation_J_per_m2": "The energy to part the interface into two relaxed slabs, with the film still strained.", "shortest_distance_across_A": "The shortest distance between an atom of the substrate and one of the film.", "interface_dipole_eV": "How far joining raises the film's levels against the substrate's, from where a common vacuum level puts them."}, "search": ["the learned potential PET-MAD, with D3's dispersion, relaxed 48 placings of 3 pairs of endings, and has a work of separation of 1.63 J/m² for this one", "CdS ends, before relaxing and in one cell of its face, in CdS, CdS at 1.2 Å", "CoGe ends, before relaxing and in one cell of its face, in Co, Ge at 0.9 Å, CoGe at 1.5 Å, Co at 2.4 Å"], "other_endings": ["in the same DFT with CoGe ending in CoGe, Ge at 0.7 Å, Co at 1.6 Å, Ge at 2.4 Å, which ranks 0.86 J/m² behind: electron barrier 0.45 eV, hole barrier 1.74 eV, dipole −0.58 eV and work of separation 1.01 J/m², with a bare work function of 4.41 eV for CoGe and Co–S nearest across (its joined cell's furthest atom, of Cd, moved 0.48 Å)", "in the same DFT with CoGe ending in Ge, CoGe at 0.6 Å, Co at 1.5 Å, CoGe at 2.5 Å, which ranks 0.91 J/m² behind: electron barrier 0.41 eV, hole barrier 1.78 eV, dipole −0.39 eV and work of separation 0.81 J/m², with a bare work function of 4.56 eV for CoGe and Ge–S nearest across (its joined cell's furthest atom, of Cd, moved 0.52 Å)"], "bonding": "shortest distance across 2.13 Å (Co–S, the film's atom first); contacts within 1.17 times their covalent radii and 0.7 Å of both atoms' shortest: Co–S 8.3 per nm² at 2.13–2.39 Å, Co–Cd 7.1 per nm² at 2.54–2.80 Å, Ge–Cd 4.8 per nm² at 2.72–2.99 Å", "structure": {"cell_A": [[4.149, 6.761, 0.0], [-8.298, 6.761, 0.0], [0.0, 0.0, 48.0]], "symbols": "Cd S Cd S Cd S Cd S Cd S Cd S Cd S Cd S Cd S Cd S Cd S Cd S Cd S Cd S Cd S Cd S Cd S Cd S Cd S Cd S Cd S Cd S Cd S Cd S Cd S Cd S Cd S Cd S Cd S Cd S Cd S Cd S Cd S Cd S Cd S Cd S Ge Ge Co Co Co Ge Ge Co Ge Ge Co Co Co Ge Ge Co Ge Ge Co Co Co Ge Ge Co Ge Ge Co Co Co Ge Ge Co Ge Ge Co Co Co Ge Ge Co Ge Ge Co Co Co Ge Ge Co Ge Ge Co Co Co Ge Ge Co Ge Ge Co Co Co Ge Ge Co Ge Ge Co Co Co Ge Ge Co Ge Ge Co Co Co Ge Ge Co Ge Ge Co Co Co Ge Ge Co Ge Ge Co Co Co Ge Ge Co", "substrate_atoms": 72, "positions_from_the_learned_potential_A": [[-2.07, 6.3, 7.73], [-2.07, 10.78, 6.98], [-4.15, 10.13, 8.22], [-4.15, 7.54, 8.37], [0.0, 6.71, 10.79], [-4.15, 4.18, 10.69], [-2.07, 10.14, 11.91], [-2.07, 7.6, 11.91], [-2.07, 6.76, 14.31], [-2.07, 10.98, 14.31], [-4.15, 10.14, 15.51], [-4.15, 7.6, 15.51], [-0.0, 6.76, 17.9], [-4.15, 4.22, 17.9], [-2.07, 10.14, 19.1], [-2.07, 7.6, 19.1], [-2.07, 6.76, 21.5], [-2.07, 10.98, 21.5], [-4.14, 10.07, 22.63], [-4.13, 7.5, 22.79], [-0.36, 7.22, 25.15], [-4.46, 3.7, 25.37], [-2.72, 10.41, 26.54], [-2.51, 7.5, 26.63], [-6.22, 6.3, 7.73], [2.07, 4.02, 6.98], [0.0, 3.36, 8.22], [0.0, 0.77, 8.37], [-4.15, 6.71, 10.79], [-4.15, 10.94, 10.69], [2.07, 3.38, 11.91], [-6.22, 7.6, 11.91], [-6.22, 6.76, 14.31], [2.07, 4.22, 14.31], [0.0, 3.38, 15.51], [0.0, 0.84, 15.51], [-4.15, 6.76, 17.9], [-4.15, 10.98, 17.9], [2.07, 3.38, 19.1], [-6.22, 7.6, 19.1], [-6.22, 6.76, 21.5], [2.07, 4.22, 21.5], [-0.01, 3.29, 22.49], [0.01, 0.84, 22.71], [-4.18, 6.16, 24.93], [-3.97, 11.51, 24.74], [2.07, 4.56, 25.76], [-5.79, 8.11, 26.0], [2.08, 6.3, 7.73], [-2.07, 4.02, 6.98], [0.0, 10.13, 8.22], [0.0, 7.54, 8.37], [-4.15, 13.47, 10.79], [0.0, 4.18, 10.69], [-2.07, 3.38, 11.91], [2.07, 7.6, 11.91], [2.07, 6.76, 14.31], [-2.07, 4.22, 14.31], [-4.15, 3.38, 15.51], [0.0, 7.6, 15.51], [-0.0, 0.0, 17.9], [-0.0, 4.22, 17.9], [-2.07, 3.38, 19.1], [2.07, 7.6, 19.1], [2.07, 6.76, 21.5], [-2.07, 4.22, 21.5], [-4.14, 3.4, 22.74], [-0.03, 7.65, 22.66], [0.22, 0.5, 25.29], [-0.1, 4.69, 24.61], [-1.03, 3.79, 26.63], [1.95, 8.17, 25.87], [-5.33, 9.96, 41.02], [-7.84, 7.39, 40.6], [-1.39, 1.92, 40.33], [1.08, 2.65, 39.78], [2.36, 6.72, 38.67], [-5.8, 7.99, 38.61], [-0.8, 2.1, 38.06], [1.36, 2.74, 37.24], [2.55, 6.78, 36.27], [-6.97, 7.64, 35.86], [-0.59, 2.16, 35.64], [-6.53, 9.62, 34.79], [3.11, 6.94, 33.93], [-5.04, 8.23, 33.72], [-0.04, 2.33, 33.26], [-6.16, 9.75, 32.37], [3.33, 6.94, 31.49], [-6.08, 7.92, 30.97], [0.15, 2.32, 30.82], [-5.77, 9.98, 29.96], [3.88, 6.97, 29.15], [-2.03, 1.74, 29.06], [0.69, 2.37, 28.54], [-5.51, 9.5, 27.58], [-4.29, 6.58, 41.02], [-2.65, 10.77, 40.6], [-4.51, 12.06, 40.33], [-6.19, 6.03, 39.78], [-4.91, 10.1, 38.67], [-4.76, 4.61, 38.61], [-3.91, 12.25, 38.06], [-5.9, 6.12, 37.24], [-4.71, 10.16, 36.27], [-1.79, 11.02, 35.86], [-3.71, 12.3, 35.64], [-5.49, 6.24, 34.79], [-4.15, 10.32, 33.93], [-4.0, 4.85, 33.72], [-3.15, 12.47, 33.26], [-5.07, 6.35, 32.35], [-3.96, 10.46, 31.47], [-5.27, 4.44, 30.98], [-7.06, 5.84, 30.86], [-4.64, 6.38, 29.89], [-3.46, 10.78, 29.1], [2.79, 4.99, 28.37], [-6.54, 6.06, 28.45], [-4.54, 6.95, 27.47], [-3.25, 3.2, 41.02], [-1.62, 7.39, 40.6], [-3.47, 8.68, 40.33], [-1.0, 9.41, 39.78], [-3.87, 6.72, 38.67], [0.43, 7.99, 38.61], [-2.88, 8.86, 38.06], [-0.71, 9.5, 37.24], [-3.68, 6.78, 36.27], [-0.75, 7.64, 35.86], [-2.67, 8.92, 35.64], [-0.3, 9.62, 34.79], [-3.11, 6.94, 33.93], [1.19, 8.23, 33.72], [-2.11, 9.09, 33.26], [0.07, 9.75, 32.34], [-2.9, 6.93, 31.46], [0.16, 7.92, 30.96], [-1.94, 9.02, 30.73], [-3.7, 3.18, 29.88], [-2.34, 6.95, 28.83], [-4.06, 8.54, 29.17], [-1.29, 9.21, 28.49], [-3.38, 2.82, 27.31], [1.93, 6.58, 41.02], [-0.58, 4.01, 40.6], [-2.43, 5.3, 40.33], [0.04, 6.03, 39.78], [-2.83, 3.34, 38.67], [1.47, 4.61, 38.61], [-1.84, 5.48, 38.06], [0.32, 6.12, 37.24], [-2.64, 3.4, 36.27], [0.29, 4.26, 35.86], [-1.63, 5.54, 35.64], [0.74, 6.24, 34.79], [-2.08, 3.56, 33.93], [2.22, 4.85, 33.72], [-1.08, 5.71, 33.26], [1.12, 6.35, 32.37], [-1.9, 3.7, 31.46], [0.94, 4.47, 31.03], [-0.88, 5.88, 30.83], [1.58, 6.37, 29.95], [-1.41, 3.99, 29.13], [-3.5, 4.94, 28.31], [-0.23, 5.97, 28.49], [1.67, 6.85, 27.51]], "relaxed_positions_A": [[-2.07, 6.3, 7.73], [-2.07, 10.78, 6.98], [-4.15, 10.13, 8.22], [-4.15, 7.54, 8.37], [0.0, 6.71, 10.79], [-4.15, 4.18, 10.69], [-2.07, 10.14, 11.91], [-2.07, 7.6, 11.91], [-2.07, 6.76, 14.31], [-2.07, 10.98, 14.31], [-4.15, 10.14, 15.51], [-4.15, 7.6, 15.51], [0.0, 6.76, 17.9], [-4.15, 4.22, 17.9], [-2.07, 10.14, 19.1], [-2.07, 7.6, 19.1], [-2.07, 6.76, 21.5], [-2.07, 10.98, 21.5], [-4.15, 10.06, 22.65], [-4.13, 7.5, 22.79], [-0.4, 7.12, 25.11], [-4.46, 3.72, 25.34], [-2.75, 10.37, 26.55], [-2.47, 7.51, 26.64], [-6.22, 6.3, 7.73], [2.07, 4.02, 6.98], [0.0, 3.36, 8.22], [0.0, 0.77, 8.37], [-4.15, 6.71, 10.79], [-4.15, 10.94, 10.69], [2.07, 3.38, 11.91], [-6.22, 7.6, 11.91], [-6.22, 6.76, 14.31], [2.07, 4.22, 14.31], [0.0, 3.38, 15.51], [0.0, 0.84, 15.51], [-4.15, 6.76, 17.9], [-4.15, 10.98, 17.9], [2.07, 3.38, 19.1], [-6.22, 7.6, 19.1], [-6.22, 6.76, 21.5], [2.07, 4.22, 21.5], [-0.0, 3.23, 22.46], [0.01, 0.8, 22.76], [-4.27, 6.19, 24.97], [-3.99, 11.48, 24.74], [2.03, 4.63, 25.81], [-5.82, 8.1, 26.07], [2.08, 6.3, 7.73], [-2.07, 4.02, 6.98], [0.0, 10.13, 8.22], [0.0, 7.54, 8.37], [-4.15, 13.47, 10.79], [0.0, 4.18, 10.69], [-2.07, 3.38, 11.91], [2.07, 7.6, 11.91], [2.07, 6.76, 14.31], [-2.07, 4.22, 14.31], [-4.15, 3.38, 15.51], [0.0, 7.6, 15.51], [0.0, 0.0, 17.9], [0.0, 4.22, 17.9], [-2.07, 3.38, 19.1], [2.07, 7.6, 19.1], [2.07, 6.76, 21.5], [-2.07, 4.22, 21.5], [-4.14, 3.39, 22.76], [-0.03, 7.64, 22.63], [0.14, 0.47, 25.42], [-0.12, 4.6, 24.58], [-1.07, 3.8, 26.65], [1.83, 8.17, 25.84], [-5.3, 9.99, 41.04], [-7.81, 7.42, 40.63], [-1.37, 1.95, 40.35], [1.1, 2.69, 39.81], [2.38, 6.76, 38.69], [-5.77, 8.03, 38.63], [-0.77, 2.14, 38.09], [1.39, 2.77, 37.27], [2.58, 6.81, 36.3], [-6.95, 7.68, 35.88], [-0.57, 2.2, 35.67], [-6.5, 9.66, 34.81], [3.14, 6.98, 33.95], [-5.01, 8.26, 33.74], [-0.01, 2.37, 33.28], [-6.12, 9.79, 32.38], [3.37, 6.99, 31.51], [-6.07, 7.95, 30.97], [0.18, 2.36, 30.86], [-5.72, 10.03, 29.98], [3.93, 7.04, 29.18], [-2.02, 1.78, 28.99], [0.73, 2.42, 28.56], [-5.48, 9.57, 27.59], [-4.26, 6.61, 41.04], [-2.62, 10.8, 40.63], [-4.48, 12.09, 40.35], [-6.16, 6.07, 39.81], [-4.88, 10.14, 38.69], [-4.73, 4.65, 38.63], [-3.88, 12.28, 38.09], [-5.87, 6.15, 37.27], [-4.68, 10.19, 36.3], [-1.76, 11.06, 35.88], [-3.68, 12.34, 35.67], [-5.46, 6.28, 34.81], [-4.12, 10.36, 33.95], [-3.97, 4.88, 33.74], [-3.12, 12.51, 33.28], [-5.03, 6.38, 32.36], [-3.9, 10.5, 31.5], [-5.24, 4.47, 30.99], [-7.02, 5.86, 30.91], [-4.59, 6.4, 29.91], [-3.43, 10.79, 29.1], [2.84, 5.03, 28.4], [-6.52, 6.08, 28.49], [-4.53, 6.95, 27.5], [-3.23, 3.23, 41.04], [-1.59, 7.42, 40.63], [-3.44, 8.71, 40.35], [-0.97, 9.45, 39.81], [-3.84, 6.76, 38.69], [0.46, 8.03, 38.63], [-2.85, 8.9, 38.09], [-0.69, 9.53, 37.27], [-3.65, 6.81, 36.3], [-0.72, 7.68, 35.88], [-2.64, 8.96, 35.67], [-0.27, 9.66, 34.81], [-3.09, 6.98, 33.95], [1.22, 8.26, 33.74], [-2.09, 9.13, 33.28], [0.1, 9.79, 32.36], [-2.85, 6.98, 31.5], [0.17, 7.95, 30.97], [-1.91, 9.06, 30.76], [-3.66, 3.23, 29.9], [-2.32, 6.97, 28.83], [-4.03, 8.56, 29.16], [-1.26, 9.21, 28.52], [-3.41, 2.84, 27.3], [1.96, 6.61, 41.04], [-0.55, 4.04, 40.63], [-2.4, 5.33, 40.35], [0.07, 6.07, 39.81], [-2.8, 3.38, 38.69], [1.49, 4.65, 38.63], [-1.81, 5.52, 38.09], [0.35, 6.15, 37.27], [-2.61, 3.43, 36.3], [0.32, 4.3, 35.88], [-1.6, 5.58, 35.67], [0.76, 6.28, 34.81], [-2.05, 3.6, 33.95], [2.25, 4.88, 33.74], [-1.05, 5.75, 33.28], [1.17, 6.39, 32.38], [-1.85, 3.74, 31.49], [0.95, 4.5, 31.02], [-0.86, 5.91, 30.85], [1.62, 6.41, 29.96], [-1.37, 4.01, 29.17], [-3.48, 4.96, 28.29], [-0.2, 5.98, 28.5], [1.71, 6.84, 27.49]], "largest_force_eV_per_A": 0.036}, "notes_on_the_results": {"warnings": ["The joined cell has rearranged, moving an atom of Cd in CdS by 1.3 Å, and another search could end elsewhere."]}, "run_times": ["structure search with the learned potential PET-MAD and D3 (168 atoms): 434 s on 16 vCPUs (AMD EPYC).", "r²SCAN+rVV10 potentials and edges of a bulk crystal in our DFT code (4 atoms): 5 s on 16 vCPUs (Intel Xeon).", "HSE06 band edges of a bulk crystal in our DFT code (4 atoms): 23 s on 16 vCPUs (Intel Xeon).", "r²SCAN+rVV10 relaxation of a slab in our DFT code, 7 runs (72 to 168 atoms): 43 to 945 s each on 16 vCPUs (AMD EPYC, Intel Xeon).", "r²SCAN+rVV10 single point of a slab in our DFT code, 3 runs (168 atoms): 342 to 405 s each on 60 vCPUs (Intel Xeon).", "r²SCAN+rVV10 single point of a slab in our DFT code, 4 runs (72 to 96 atoms): 180 to 263 s each on 16 vCPUs (Intel Xeon)."]}